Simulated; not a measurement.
{"subject": "Diffusion of F in place of N, with one N vacancy, along the Σ5 (310)[001] symmetric tilt boundary of TiN (rock salt)", "series": ["Vacancies, alone or with a guest, diffusing along the Σ5 (310)[001] symmetric tilt boundary of TiN (rock salt), in which the moving element changes", "Diffusion of F in place of N, with one N vacancy, along grain boundaries of TiN (rock salt), in which the boundary changes"], "method": "Plane-wave PAW r²SCAN, at a cutoff of 570 eV, with no spin–orbit coupling, zero-point energy, tunnelling or entropy. The periodic cell has 152 sites and one defect, 7.9 Å from its images. Its size is fixed, as are the atoms at its second boundary, 13.4 Å away. The perfect crystal's cell has 128 sites, and meshes that are about as dense. A learned potential proposed the defect's forms and the hops between them, some of several atoms at once, within about 4.5 Å of the boundary. An optimiser of ours then relaxed on r²SCAN's forces the forms that might be lowest, and the forms and saddles of the lowest routes, aiming at 0.03 eV/Å, on 6 k-points and with a Gaussian smearing of 0.25 eV. Those runs had no spin. Hops in which atoms pass from site to site in a ring round the cell were left out. Each relaxed hop was traced from end to end, in steps that move no atom by more than about 1 Å, so a short one may have no points but its ends and its top. No frequencies were calculated. Each energy is a single point on 36 k-points, with a search for lower electronic states, extrapolated from a smearing of 0.15 eV. There the program solves a few k-points and interpolates to the rest, and the search's trials take a coarser mesh. The other methods are such single points on r²SCAN's deciding structures, on 36 k-points, scaled to their own volume of TiN: PBEsol (510 eV, lengths × 0.9931) and RPBE (510 eV, lengths × 1.01). Lengths, charges and moments are r²SCAN's. A route is a chain of hops that carries F on without end, at least partly along the named direction, and its migration barrier is its highest point over that defect's lowest form. A guest and its vacancy or extra atom travel together, within about half the cell's width, so routes on which they part are left out. Of the host's atoms only N was sent from site to site, so forms and routes with antisites weren't sought, though any that turned up count. They could raise or lower the barrier. Each migration barrier counts from the lowest state in its own cell, so where the boundary binds the mover it can have a higher one than the crystal and still carry more.", "known_errors": "In random cases without a gap, a second search, twice as hard and on another potential, changed the easiest direction's value by 0.03 eV on average (2% of the mean value), and by over 0.1 eV in 4 of 32, and the other direction's by 0.02 eV on average (1% of the mean value), and by over 0.1 eV in 3 of 32. In tests, mostly of metals' grain boundaries, a new search in a cell of about twice the area changed the easiest direction's value by 0.15 eV on average (8% of the mean value), and by over 0.1 eV in 7 of 12, and the other direction's by 0.13 eV on average (6% of the mean value), and by over 0.1 eV in 3 of 11. One ordered boundary or interface at 0 K isn't a real one, which is more disordered and has many routes.", "lab_check": "Too few measurements could be compared to pass or fail our migration barriers in conducting compounds. The mean error of r²SCAN was 1.56 eV for 3 loosely measured activation energies of guests in films of TiN (205% of their size, with all of ours too high). Such measurements disagree widely, and a film may have open gaps between its grains.", "clean_boundary": {"method": "r²SCAN", "crystal": "rock salt", "sigma": 5, "disorientation_deg": 36.87, "energy_J_m2": 1.994, "excess_volume_A": 0.64, "work_of_separation_J_m2": 2.0, "roomiest_hole_radius_A": 2.1, "roomiest_hole_radius_in_the_bulk_A": 1.83, "repeat_in_coincidence_cells": 1, "found_by": "A search of 609 trials on interatomic potentials, ranked by the learned PET-MAD, varied the grains' slide, the boundary's number of atoms and its repeat, at the crystal's composition. r²SCAN relaxed the lowest candidates, and this is the lowest of those that ended soundly, or the simplest that ties with it. Another form lies within 3% of its energy."}, "in_the_perfect_crystal": [{"defect": "F in place of N, with one N vacancy", "searched": {"PET-MAD": {"starts": 20, "forms": 8, "paths": 28}, "r²SCAN": {"forms": 6, "paths": 2}}, "forms": [{"form": "A", "F": {"neighbours_A": {"Ti": [2.3, 2.31, 2.31, 2.31, 2.31, 2.32]}, "next_atom_beyond_those_A": 2.97, "Voronoi_volume_A3": 11.7, "from_the_nearest_N_site_A": 0.0}, "emptiest_N_site_before_it_was_emptied": {"neighbours_A": {"Ti": [2.12, 2.12, 2.12, 2.12, 2.12, 2.12]}, "next_atom_beyond_those_A": 2.99, "Voronoi_volume_A3": 9.5}, "nearest_atom_to_that_site_now_A": 2.18, "F_to_that_A": 5.19, "over_the_lowest_form_eV": {"r²SCAN": 0.0}}, {"form": "B", "F": {"neighbours_A": {"Ti": [2.3, 2.3, 2.31, 2.31, 2.31, 2.31]}, "next_atom_beyond_those_A": 2.96, "Voronoi_volume_A3": 11.7, "from_the_nearest_N_site_A": 0.01}, "emptiest_N_site_before_it_was_emptied": {"neighbours_A": {"Ti": [2.12, 2.12, 2.12, 2.12, 2.12, 2.12]}, "next_atom_beyond_those_A": 2.99, "Voronoi_volume_A3": 9.5}, "nearest_atom_to_that_site_now_A": 2.18, "F_to_that_A": 6.69, "over_the_lowest_form_eV": {"r²SCAN": 0.02}}, {"form": "C", "F": {"neighbours_A": {"Ti": [2.3, 2.3, 2.3, 2.3, 2.31, 2.31]}, "next_atom_beyond_those_A": 2.97, "Voronoi_volume_A3": 11.7, "from_the_nearest_N_site_A": 0.0}, "emptiest_N_site_before_it_was_emptied": {"neighbours_A": {"Ti": [2.12, 2.12, 2.12, 2.12, 2.12, 2.12]}, "next_atom_beyond_those_A": 2.99, "Voronoi_volume_A3": 9.5}, "nearest_atom_to_that_site_now_A": 2.17, "F_to_that_A": 7.33, "over_the_lowest_form_eV": {"r²SCAN": 0.06}}, {"form": "D", "F": {"neighbours_A": {"Ti": [2.29, 2.3, 2.3, 2.3, 2.3, 2.3]}, "next_atom_beyond_those_A": 2.94, "Voronoi_volume_A3": 11.7, "from_the_nearest_N_site_A": 0.02, "Bader_charge_e": -0.91}, "emptiest_N_site_before_it_was_emptied": {"neighbours_A": {"Ti": [2.12, 2.12, 2.12, 2.12, 2.12, 2.12]}, "next_atom_beyond_those_A": 2.99, "Voronoi_volume_A3": 9.5}, "nearest_atom_to_that_site_now_A": 2.16, "F_to_that_A": 3.01, "over_the_lowest_form_eV": {"r²SCAN": 0.21}}, {"form": "E", "F": {"neighbours_A": {"Ti": [2.07, 2.12, 2.12, 2.48, 2.48, 2.62], "N": [2.32]}, "next_atom_beyond_those_A": 2.64, "Voronoi_volume_A3": 10.8, "from_the_nearest_N_site_A": 0.43, "Bader_charge_e": -0.87}, "emptiest_N_site_before_it_was_emptied": {"neighbours_A": {"Ti": [2.12, 2.12, 2.12, 2.12, 2.12, 2.12]}, "next_atom_beyond_those_A": 2.99, "Voronoi_volume_A3": 9.5}, "nearest_atom_to_that_site_now_A": 1.71, "F_to_that_A": 3.37, "host_atoms_well_off_their_sites": 1, "over_the_lowest_form_eV": {"r²SCAN": 2.78}}], "main_hops": [{"hop": 1, "between_forms": ["D", "D"], "atoms_that_move_A": [["F", 3.03]], "F_at_the_top": {"neighbours_A": {"Ti": [1.87, 1.87]}, "next_atom_beyond_those_A": 2.39, "Voronoi_volume_A3": 11.7, "Bader_charge_e": -0.87}, "top_over_its_two_ends_eV": {"r²SCAN": [1.84, 1.84]}, "top_over_the_lowest_form_eV": {"r²SCAN": 2.05}}, {"hop": 2, "between_forms": ["D", "E"], "atoms_that_move_A": [["N", 1.66]], "N_at_the_top": {"neighbours_A": {"Ti": [1.82, 1.9, 1.95, 2.33], "N": [2.4], "F": [2.41]}, "next_atom_beyond_those_A": 3.05, "Voronoi_volume_A3": 10.6, "Bader_charge_e": -1.65}, "top_over_its_two_ends_eV": {"r²SCAN": [2.72, 0.15]}, "top_over_the_lowest_form_eV": {"r²SCAN": 2.93}}], "lowest_route_in_any_direction": {"hops_in_a_repeat": 7, "repeat_A": 3.0, "highest_hop": 2, "migration_barrier_eV": {"r²SCAN": 2.93, "PBEsol": 2.91, "RPBE": 2.62}}}], "at_the_boundary": [{"defect": "F in place of N, with one N vacancy", "searched": {"PET-MAD": {"starts": 112, "forms": 109, "paths": 907}, "r²SCAN": {"forms": 20, "paths": 10, "further_tops_looked_at": 19}}, "forms": [{"form": "A", "F": {"height_A": 0.66, "neighbours_A": {"Ti": [2.2, 2.32, 2.32, 2.46, 2.47]}, "next_atom_beyond_those_A": 2.79, "Voronoi_volume_A3": 13.8, "from_the_nearest_N_site_A": 0.04, "Bader_charge_e": -0.88}, "emptiest_N_site_before_it_was_emptied": {"height_A": 2.11, "neighbours_A": {"Ti": [2.05, 2.06, 2.06, 2.12, 2.12]}, "next_atom_beyond_those_A": 2.83, "Voronoi_volume_A3": 10.8}, "nearest_atom_to_that_site_now_A": 2.04, "F_to_that_A": 5.1, "over_the_lowest_form_eV": {"r²SCAN": 0.0}}, {"form": "B", "F": {"height_A": 0.66, "neighbours_A": {"Ti": [2.21, 2.31, 2.31, 2.41, 2.46]}, "next_atom_beyond_those_A": 2.79, "Voronoi_volume_A3": 13.7, "from_the_nearest_N_site_A": 0.05, "Bader_charge_e": -0.88}, "emptiest_N_site_before_it_was_emptied": {"height_A": 0.65, "neighbours_A": {"Ti": [2.05, 2.06, 2.12, 2.12, 2.24]}, "next_atom_beyond_those_A": 2.83, "Voronoi_volume_A3": 11.2}, "nearest_atom_to_that_site_now_A": 2.17, "F_to_that_A": 3.64, "over_the_lowest_form_eV": {"r²SCAN": 0.29}}, {"form": "C", "F": {"height_A": 0.65, "neighbours_A": {"Ti": [2.23, 2.31, 2.31, 2.41, 2.42]}, "next_atom_beyond_those_A": 2.8, "Voronoi_volume_A3": 13.7, "from_the_nearest_N_site_A": 0.04, "Bader_charge_e": -0.88}, "emptiest_N_site_before_it_was_emptied": {"height_A": 0.65, "neighbours_A": {"Ti": [2.05, 2.06, 2.12, 2.12, 2.24]}, "next_atom_beyond_those_A": 2.83, "Voronoi_volume_A3": 11.2}, "nearest_atom_to_that_site_now_A": 2.18, "F_to_that_A": 3.55, "over_the_lowest_form_eV": {"r²SCAN": 0.32}}, {"form": "D", "F": {"height_A": 0.7, "neighbours_A": {"Ti": [2.2, 2.27, 2.33, 2.42, 2.55]}, "next_atom_beyond_those_A": 2.8, "Voronoi_volume_A3": 13.9, "from_the_nearest_N_site_A": 0.06, "Bader_charge_e": -0.88, "moment_muB": 0.0}, "emptiest_N_site_before_it_was_emptied": {"height_A": 1.18, "neighbours_A": {"Ti": [2.08, 2.09, 2.12, 2.12, 2.25, 2.29]}, "next_atom_beyond_those_A": 2.99, "Voronoi_volume_A3": 10.3}, "nearest_atom_to_that_site_now_A": 2.09, "F_to_that_A": 3.11, "over_the_lowest_form_eV": {"r²SCAN": 0.69}}, {"form": "E", "F": {"height_A": 2.11, "neighbours_A": {"Ti": [2.18, 2.25, 2.31, 2.31, 2.34]}, "next_atom_beyond_those_A": 2.8, "Voronoi_volume_A3": 12.8, "from_the_nearest_N_site_A": 0.06, "Bader_charge_e": -0.88}, "emptiest_N_site_before_it_was_emptied": {"height_A": 1.18, "neighbours_A": {"Ti": [2.08, 2.09, 2.12, 2.12, 2.25, 2.29]}, "next_atom_beyond_those_A": 2.99, "Voronoi_volume_A3": 10.3}, "nearest_atom_to_that_site_now_A": 2.14, "F_to_that_A": 4.15, "over_the_lowest_form_eV": {"r²SCAN": 0.83}}, {"form": "F", "F": {"height_A": 2.11, "neighbours_A": {"Ti": [2.17, 2.26, 2.27, 2.29, 2.29]}, "next_atom_beyond_those_A": 2.78, "Voronoi_volume_A3": 13.0, "from_the_nearest_N_site_A": 0.01, "Bader_charge_e": -0.88}, "emptiest_N_site_before_it_was_emptied": {"height_A": 0.65, "neighbours_A": {"Ti": [2.05, 2.06, 2.12, 2.12, 2.24]}, "next_atom_beyond_those_A": 2.83, "Voronoi_volume_A3": 11.2}, "nearest_atom_to_that_site_now_A": 2.13, "F_to_that_A": 3.11, "over_the_lowest_form_eV": {"r²SCAN": 0.83}}, {"form": "G", "F": {"height_A": 0.71, "neighbours_A": {"Ti": [1.91, 2.12, 2.25, 2.34], "N": [2.34, 2.41, 2.48, 2.51]}, "next_atom_beyond_those_A": 2.75, "Voronoi_volume_A3": 11.4, "from_the_nearest_N_site_A": 2.01, "Bader_charge_e": -0.83, "moment_muB": 0.0}, "emptiest_N_site_before_it_was_emptied": {"height_A": 2.11, "neighbours_A": {"Ti": [2.05, 2.06, 2.06, 2.12, 2.12]}, "next_atom_beyond_those_A": 2.83, "Voronoi_volume_A3": 10.8}, "nearest_atom_to_that_site_now_A": 2.06, "F_to_that_A": 3.36, "over_the_lowest_form_eV": {"r²SCAN": 2.46}}], "main_hops": [{"hop": 1, "between_forms": ["B", "C"], "atoms_that_move_A": [["F", 3.6]], "F_at_the_top": {"height_A": 0.25, "neighbours_A": {"Ti": [2.01, 2.12, 2.24], "N": [2.27, 2.34]}, "next_atom_beyond_those_A": 2.77, "Voronoi_volume_A3": 13.2, "Bader_charge_e": -0.87}, "top_over_its_two_ends_eV": {"r²SCAN": [1.91, 1.88]}, "top_over_the_lowest_form_eV": {"r²SCAN": 2.2}}, {"hop": 2, "between_forms": ["G", "G"], "atoms_that_move_A": [["F", 1.71]], "F_at_the_top": {"height_A": 0.65, "neighbours_A": {"Ti": [1.86, 1.99, 2.09], "N": [2.23, 2.42]}, "next_atom_beyond_those_A": 2.75, "Voronoi_volume_A3": 11.4, "Bader_charge_e": -0.81, "moment_muB": 0.0}, "top_over_its_two_ends_eV": {"r²SCAN": [0.15, 0.15]}, "top_over_the_lowest_form_eV": {"r²SCAN": 2.61}}, {"hop": 3, "between_forms": ["D", "C"], "atoms_that_move_A": [["N", 2.96]], "N_at_the_top": {"height_A": 0.18, "neighbours_A": {"Ti": [1.85, 1.91]}, "next_atom_beyond_those_A": 2.51, "Voronoi_volume_A3": 13.9, "Bader_charge_e": -1.62}, "top_over_its_two_ends_eV": {"r²SCAN": [2.01, 2.38]}, "top_over_the_lowest_form_eV": {"r²SCAN": 2.7}}, {"hop": 4, "between_forms": ["one that isn't listed", "E"], "atoms_that_move_A": [["N", 3.02]], "N_at_the_top": {"height_A": 0.17, "neighbours_A": {"Ti": [1.84, 1.93]}, "next_atom_beyond_those_A": 2.35, "Voronoi_volume_A3": 13.7, "Bader_charge_e": -1.62}, "top_over_the_lowest_form_eV": {"r²SCAN": 2.95}}, {"hop": 5, "between_forms": ["E", "F"], "atoms_that_move_A": [["N", 3.04]], "N_at_the_top": {"height_A": 0.63, "neighbours_A": {"Ti": [1.92, 1.93]}, "next_atom_beyond_those_A": 2.22, "Voronoi_volume_A3": 12.1, "Bader_charge_e": -1.64}, "top_over_its_two_ends_eV": {"r²SCAN": [2.12, 2.12]}, "top_over_the_lowest_form_eV": {"r²SCAN": 2.95}}], "lowest_route_along_[001]": {"hops_in_a_repeat": 9, "repeat_A": {"[001]": 4.23, "[1-30]": 0.0}, "highest_hop": 5, "migration_barrier_eV": {"r²SCAN": 2.95, "PBEsol": 3.04, "RPBE": 2.88}}, "lowest_route_along_[1-30]": {"hops_in_a_repeat": 8, "repeat_A": {"[001]": 0.0, "[1-30]": 6.69}, "highest_hop": 3, "migration_barrier_eV": {"r²SCAN": 2.7, "PBEsol": 2.67, "RPBE": 2.39}}}], "result": {"in the perfect crystal": {"migration_barrier_eV": {"r²SCAN": 2.93, "PBEsol": 2.91, "RPBE": 2.62}}, "along [001]": {"migration_barrier_eV": {"r²SCAN": 2.95, "PBEsol": 3.04, "RPBE": 2.88}}, "along [1-30]": {"migration_barrier_eV": {"r²SCAN": 2.7, "PBEsol": 2.67, "RPBE": 2.39}}, "segregation_energy_eV_negative_if_bound": {"r²SCAN": -1.89, "PBEsol": -1.91, "RPBE": -1.76}, "easiest_top_over_the_lowest_state_in_the_perfect_crystal_eV": {"r²SCAN": 0.81, "PBEsol": 0.76, "RPBE": 0.63}, "easiest_direction_less_the_perfect_crystal_eV": {"r²SCAN": -0.23, "PBEsol": -0.23, "RPBE": -0.23}, "agreement": "The methods agree on the sign. In r²SCAN, PBEsol and RPBE the migration barrier is lower along the boundary. They span 0.00 eV, or 0% of the largest.", "with_the_segregation_energy_counted": {"about": "That difference plus the segregation energy is the change in the activation energy of the flux that this defect carries, while it's dilute and in equilibrium with the perfect crystal. A strongly bound one soon fills its sites, and then gains less. Another defect may carry more.", "easiest_direction_less_the_perfect_crystal_eV": {"r²SCAN": -2.12, "PBEsol": -2.15, "RPBE": -1.98}, "agreement": "The methods agree on the sign. In r²SCAN, PBEsol and RPBE that flux has a lower activation energy along the boundary. They span 0.17 eV, or 8% of the largest."}, "log10_rates": {"about": "The common logarithm of (kT/h) exp(−E/kT), per second, with that migration barrier as E. The prefactor is assumed, and entropies and correlation are left out, so it may be off by a few powers of ten. It's for a defect that is already there.", "at_100_C": {"easiest direction": {"r²SCAN": -23.6, "PBEsol": -23.2, "RPBE": -19.4, "spread": 4.2}, "perfect crystal": {"r²SCAN": -26.7, "PBEsol": -26.4, "RPBE": -22.5, "spread": 4.2}}, "at_400_C": {"easiest direction": {"r²SCAN": -7.1, "PBEsol": -6.8, "RPBE": -4.7, "spread": 2.4}, "perfect crystal": {"r²SCAN": -8.8, "PBEsol": -8.6, "RPBE": -6.5, "spread": 2.3}}}}, "structures": {"of": "F in place of N, with one N vacancy, at the boundary, relaxed in r²SCAN", "cell_A": [[4.2322, 6.6917, 0.0], [-4.2322, 6.6917, 0.0], [0.0, 0.0, 26.7021]], "boundary_at_z_A": 13.35, "symbols": "Ti Ti Ti Ti Ti Ti Ti Ti N N N N N N N N Ti Ti Ti Ti Ti Ti Ti Ti Ti Ti Ti Ti Ti Ti Ti Ti Ti Ti Ti Ti Ti Ti Ti Ti Ti Ti Ti Ti Ti Ti Ti Ti Ti Ti Ti Ti Ti Ti Ti Ti Ti Ti Ti Ti Ti Ti Ti Ti Ti Ti Ti Ti Ti Ti Ti Ti Ti Ti Ti Ti Ti Ti Ti Ti Ti Ti Ti Ti N N N N N N N N N N N N N N N N N N N N N N N N N N N N N N N N N N N N N N N N N N N N N N N N N N N N N N N N N N N N N N N N N N F", "lowest_form_A": [[0.0, 6.26, 0.69], [2.12, 4.11, 1.06], [2.12, 0.76, 25.64], [0.0, 2.92, 26.01], [0.0, 12.96, 0.69], [2.12, 10.8, 1.06], [2.12, 7.46, 25.64], [0.0, 9.61, 26.01], [2.12, 6.31, 0.65], [0.0, 4.24, 1.18], [0.0, 0.9, 25.52], [2.12, 2.97, 26.06], [2.12, 13.0, 0.65], [0.0, 10.93, 1.18], [0.0, 7.59, 25.52], [2.12, 9.66, 26.06], [-0.0, 2.4, 2.16], [2.12, 0.35, 2.58], [0.0, 5.04, 3.31], [2.12, 3.06, 4.06], [0.0, 0.98, 4.65], [2.12, 5.73, 5.37], [0.0, 3.7, 6.0], [2.12, 1.71, 6.72], [-0.0, 6.39, 7.37], [2.12, 4.39, 8.01], [-0.02, 2.43, 8.72], [2.12, 0.32, 9.3], [0.01, 5.05, 10.11], [2.12, 2.98, 10.61], [0.04, 1.02, 11.2], [2.12, 6.11, 12.21], [-0.2, 3.83, 12.75], [0.03, 0.29, 14.04], [2.12, 2.3, 14.72], [0.16, 4.26, 15.5], [2.12, 6.31, 15.95], [-0.04, 1.63, 16.61], [2.12, 3.64, 17.46], [-0.02, 5.68, 17.98], [2.12, 0.95, 18.67], [0.0, 2.99, 19.34], [2.12, 4.99, 20.02], [-0.0, 0.3, 20.71], [2.12, 2.34, 21.35], [-0.0, 4.29, 22.05], [2.12, 6.36, 22.64], [-0.0, 1.66, 23.4], [2.12, 3.68, 24.12], [0.0, 5.73, 24.54], [0.0, 9.09, 2.16], [2.12, 7.04, 2.58], [-0.0, 11.73, 3.31], [2.12, 9.75, 4.06], [-0.0, 7.68, 4.65], [2.12, 12.42, 5.36], [0.0, 10.39, 6.0], [2.12, 8.4, 6.7], [0.01, 13.08, 7.37], [2.12, 11.07, 8.01], [0.02, 9.12, 8.72], [2.12, 7.03, 9.3], [-0.01, 11.74, 10.11], [2.12, 9.72, 10.72], [-0.04, 7.71, 11.2], [2.12, 12.65, 12.24], [0.2, 10.53, 12.75], [-0.03, 6.98, 14.04], [2.12, 9.06, 14.51], [-0.16, 10.95, 15.5], [2.12, 13.0, 15.97], [0.05, 8.32, 16.61], [2.12, 10.32, 17.42], [0.03, 12.37, 17.98], [2.12, 7.66, 18.68], [-0.0, 9.68, 19.34], [2.12, 11.68, 20.0], [0.0, 6.99, 20.71], [2.12, 9.03, 21.34], [0.0, 10.98, 22.05], [2.12, 13.06, 22.65], [0.0, 8.36, 23.4], [2.12, 10.37, 24.13], [0.0, 12.42, 24.54], [2.12, 2.37, 2.12], [0.0, 0.34, 2.59], [2.12, 5.03, 3.3], [0.0, 3.04, 4.03], [2.12, 1.02, 4.67], [-0.0, 5.7, 5.33], [2.12, 3.72, 6.04], [-0.0, 1.7, 6.68], [2.12, 6.38, 7.33], [0.0, 4.4, 8.04], [2.12, 2.38, 8.7], [0.0, 0.36, 9.34], [2.12, 5.06, 10.11], [0.02, 3.06, 10.82], [2.12, 1.06, 11.27], [0.02, 5.83, 12.17], [2.12, 0.31, 14.01], [0.01, 2.41, 14.5], [2.12, 4.28, 15.42], [-0.0, 6.29, 15.95], [2.12, 1.61, 16.63], [0.0, 3.62, 17.37], [2.12, 5.66, 18.01], [-0.0, 0.97, 18.67], [2.12, 2.96, 19.39], [0.0, 4.99, 20.02], [2.12, 0.32, 20.66], [-0.0, 2.31, 21.37], [2.12, 4.32, 22.04], [0.0, 6.35, 22.68], [2.12, 1.66, 23.41], [-0.0, 3.67, 24.12], [2.12, 5.69, 24.59], [2.12, 9.06, 2.12], [0.0, 7.03, 2.59], [2.12, 11.72, 3.3], [0.0, 9.73, 4.03], [2.12, 7.71, 4.67], [0.0, 12.39, 5.33], [2.12, 10.41, 6.04], [0.0, 8.39, 6.68], [2.12, 13.07, 7.33], [0.0, 11.09, 8.04], [2.12, 9.08, 8.7], [-0.0, 7.05, 9.34], [2.12, 11.76, 10.08], [-0.02, 9.76, 10.82], [2.12, 7.76, 11.26], [-0.02, 12.52, 12.17], [2.12, 10.46, 12.78], [2.12, 7.04, 14.01], [-0.01, 9.1, 14.5], [0.0, 12.98, 15.95], [2.12, 8.36, 16.6], [-0.0, 10.32, 17.37], [2.12, 12.34, 18.0], [0.0, 7.67, 18.67], [2.12, 9.67, 19.36], [-0.0, 11.68, 20.02], [2.12, 7.02, 20.66], [0.0, 9.0, 21.37], [2.12, 11.02, 22.04], [0.0, 13.04, 22.68], [2.12, 8.35, 23.41], [0.0, 10.36, 24.12], [2.12, 12.38, 24.59], [2.12, 3.69, 12.69]], "top_of_the_easiest_route_A": [[0.0, 6.26, 0.69], [2.12, 4.11, 1.06], [2.12, 0.76, 25.64], [0.0, 2.92, 26.01], [0.0, 12.96, 0.69], [2.12, 10.8, 1.06], [2.12, 7.46, 25.64], [0.0, 9.61, 26.01], [2.12, 6.31, 0.65], [0.0, 4.24, 1.18], [0.0, 0.9, 25.52], [2.12, 2.97, 26.06], [2.12, 13.0, 0.65], [0.0, 10.93, 1.18], [0.0, 7.59, 25.52], [2.12, 9.66, 26.06], [0.0, 2.4, 2.15], [2.12, 0.35, 2.56], [0.01, 5.04, 3.3], [2.12, 3.05, 4.04], [0.01, 0.98, 4.63], [2.13, 5.73, 5.35], [0.02, 3.69, 5.97], [2.13, 1.71, 6.69], [0.02, 6.39, 7.33], [2.13, 4.39, 7.99], [0.0, 2.41, 8.72], [2.13, 0.35, 9.24], [0.05, 5.07, 10.08], [2.14, 2.96, 10.57], [0.13, 1.03, 11.28], [2.1, 6.04, 12.06], [-0.15, 3.9, 12.68], [-0.14, -0.0, 13.97], [2.08, 2.4, 14.71], [-0.04, 4.35, 15.52], [2.09, 6.26, 15.99], [-0.05, 1.58, 16.76], [2.06, 3.62, 17.42], [-0.01, 5.68, 18.0], [2.1, 0.99, 18.68], [-0.02, 2.98, 19.37], [2.1, 4.99, 20.04], [-0.02, 0.3, 20.7], [2.11, 2.33, 21.36], [-0.01, 4.29, 22.08], [2.1, 6.37, 22.66], [-0.01, 1.66, 23.41], [2.11, 3.68, 24.13], [-0.0, 5.73, 24.56], [0.01, 9.09, 2.15], [2.12, 7.04, 2.57], [0.01, 11.73, 3.3], [2.13, 9.74, 4.05], [0.01, 7.68, 4.63], [2.13, 12.42, 5.35], [0.02, 10.38, 5.98], [2.14, 8.39, 6.68], [0.03, 13.08, 7.34], [2.14, 11.08, 8.01], [0.05, 9.11, 8.69], [2.16, 7.05, 9.27], [-0.02, 11.73, 10.09], [2.15, 9.68, 10.7], [-0.02, 7.71, 11.17], [2.12, 12.53, 11.98], [0.21, 10.46, 12.72], [0.17, 7.05, 13.99], [2.06, 9.18, 14.6], [-0.02, 10.95, 15.5], [2.08, 12.91, 16.1], [-0.01, 8.3, 16.62], [2.11, 10.3, 17.42], [-0.04, 12.36, 18.02], [2.08, 7.67, 18.7], [-0.02, 9.68, 19.38], [2.1, 11.68, 20.02], [-0.02, 6.99, 20.73], [2.1, 9.03, 21.36], [-0.01, 10.98, 22.07], [2.11, 13.05, 22.67], [-0.01, 8.36, 23.4], [2.11, 10.37, 24.13], [-0.01, 12.42, 24.56], [2.12, 2.36, 2.11], [0.01, 0.34, 2.58], [2.12, 5.03, 3.28], [0.01, 3.03, 4.02], [2.13, 1.02, 4.66], [0.02, 5.7, 5.31], [2.13, 3.72, 6.02], [0.02, 1.7, 6.67], [2.14, 6.38, 7.32], [0.02, 4.39, 8.02], [2.14, 2.38, 8.66], [0.03, 0.37, 9.34], [2.14, 5.06, 10.07], [0.05, 3.06, 10.79], [2.17, 1.03, 11.17], [0.0, 5.85, 12.16], [1.23, 1.16, 13.54], [2.07, 4.3, 15.43], [-0.04, 6.34, 15.92], [2.08, 1.63, 16.61], [-0.03, 3.63, 17.39], [2.09, 5.65, 18.03], [-0.02, 0.97, 18.7], [2.1, 2.98, 19.39], [-0.02, 4.99, 20.04], [2.1, 0.32, 20.68], [-0.02, 2.31, 21.4], [2.1, 4.32, 22.05], [-0.01, 6.35, 22.69], [2.11, 1.65, 23.43], [-0.01, 3.66, 24.12], [2.11, 5.69, 24.6], [2.12, 9.05, 2.11], [0.01, 7.03, 2.58], [2.12, 11.72, 3.28], [0.01, 9.72, 4.02], [2.13, 7.71, 4.66], [0.01, 12.39, 5.31], [2.13, 10.41, 6.03], [0.02, 8.39, 6.66], [2.14, 13.07, 7.3], [0.02, 11.09, 8.01], [2.14, 9.08, 8.68], [0.03, 7.05, 9.3], [2.13, 11.76, 10.06], [0.01, 9.75, 10.78], [2.16, 7.74, 11.23], [-0.02, 12.43, 12.1], [2.15, 10.42, 12.73], [2.11, 7.01, 13.98], [-0.04, 9.09, 14.52], [2.1, 10.99, 15.48], [-0.02, 12.99, 15.99], [2.1, 8.33, 16.63], [-0.03, 10.31, 17.4], [2.09, 12.35, 18.02], [-0.02, 7.67, 18.69], [2.09, 9.66, 19.4], [-0.02, 11.68, 20.05], [2.1, 7.01, 20.68], [-0.02, 9.0, 21.39], [2.1, 11.02, 22.05], [-0.01, 13.04, 22.68], [2.11, 8.34, 23.43], [-0.01, 10.36, 24.12], [2.11, 12.38, 24.6], [2.12, 3.78, 12.64]]}, "run_times": ["search for forms and paths on the learned potential PET-MAD (151 atoms): 3,668 s on 16 vCPUs (AMD EPYC).", "r²SCAN relaxations of forms, paths and saddles in the DFT code, 12 runs (151 atoms): 19 to 274 s each on one H100.", "force constants on the learned potential PET-MAD, from which DFT's optimiser starts, 10 runs (151 atoms): 38 to 171 s each on 8 vCPUs (AMD EPYC, Intel Xeon).", "search for forms and paths on the learned potential PET-MAD, 13 runs (127 to 151 atoms): 2 to 1,328 s each on 8 vCPUs (AMD EPYC, Intel Xeon).", "r²SCAN single point, with a search for lower electronic states, in the DFT code, 21 runs (127 to 152 atoms): 31 to 85 s each on one H100.", "PBEsol stresses of the perfect crystal, for its lattice, in the DFT code (2 atoms): 5 s on 16 vCPUs (AMD EPYC).", "PBEsol single point, with a search for lower electronic states, in the DFT code, 8 runs (127 to 152 atoms): 20 to 27 s each on one H100.", "RPBE stresses of the perfect crystal, for its lattice, in the DFT code (2 atoms): 5 s on 16 vCPUs (AMD EPYC).", "RPBE single point, with a search for lower electronic states, in the DFT code, 8 runs (127 to 152 atoms): 20 to 34 s each on one H100.", "r²SCAN relaxations of forms, paths and saddles in the DFT code, 7 runs (127 atoms): 361 to 945 s each on 8 vCPUs (AMD EPYC 9755).", "PBEsol single point, with a search for lower electronic states, in the DFT code (128 atoms): 163 s on 16 vCPUs (AMD EPYC).", "RPBE single point, with a search for lower electronic states, in the DFT code (128 atoms): 169 s on 16 vCPUs (AMD EPYC)."]}